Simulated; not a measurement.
{"series": "Adsorption of EtOH on H-ended (100) faces, beyond DFT", "what_changes": "the semiconductor", "about": "These values are gathered from the members' own records, and the series may have further members that aren't given here. A pair of members is compared in the methods that have both. The methods disagree on it if two put it in opposite orders, each by more than any stated margin, and it's otherwise too close to tell if one is within that margin. Signs are counted likewise. A percentage is null where the mean size is within the margin. Agreement between methods doesn't show that they're right.", "quantities": [{"quantity": "adsorption energy, in eV", "methods_and_checks": ["Plane-wave PAW DFT, with one adsorbate in a periodic slab's cell. A learned potential proposed the poses, r²SCAN+rVV10 relaxed the best, and the other functionals took its lowest structure, which they relaxed again on metals and left as it was elsewhere, so another form may be lower in them. Each value is for the lowest structure found in which the adsorbate stays whole, counted from the clean slab and the free adsorbate, and is negative for binding. A member that reacted in every start, or in effect in its lowest structure, is missing. Reactions weren't searched for and no barrier was calculated, so a member with no remark on a lower product may be only metastable too. Members can also differ in their cell, as each one's coverage shows, and unlike surfaces in their slab's thickness and in how fully they're ended. The methods beyond DFT are single points on r²SCAN+rVV10's structures. The RPA takes the whole slab and PBEsol's orbitals, and rSE adds renormalised single excitations. A CCSD(T)-corrected value is RPA+rSE's on the slab, or failing that r²SCAN+rVV10's, plus CCSD(T)'s difference from it on a capped cluster."], "members": [{"member": "Si(100)-(2×1), with one H on each dimer atom", "note": "0.8 per nm²; no bond to the surface; in r²SCAN+rVV10 its class is unchecked against measurements; in CCSD(T) its class is unchecked against measurements", "CCSD(T)-corrected": -0.31, "RPA+rSE": -0.35, "RPA": -0.23, "r²SCAN+rVV10": -0.33, "rev-vdW-DF2": -0.3, "RPBE-D3": -0.26, "HSE06-D3": -0.33, "ωB97M-V": -0.39}, {"member": "Si₀.₅Ge₀.₅(100)-(2×1), with one H on each dimer atom", "note": "0.8 per nm²; no bond to the surface; in r²SCAN+rVV10 its class is unchecked against measurements; in RPA+rSE its class is unchecked against measurements", "RPA+rSE": -0.37, "RPA": -0.25, "r²SCAN+rVV10": -0.35, "rev-vdW-DF2": -0.31, "RPBE-D3": -0.29, "HSE06-D3": -0.35, "ωB97M-V": -0.41}], "agreement": {"margin": 0.05, "all methods": {"on_each_member's_sign": {"agree": 2, "disagree": 0}, "on_each_pair's_order": {"agree": 0, "disagree": 0, "too_close_to_tell": 1}}, "RPA against RPA+rSE": {"on_each_member's_sign": {"agree": 2, "disagree": 0}, "on_each_pair's_order": {"agree": 0, "disagree": 0, "too_close_to_tell": 1}, "mean_difference": 0.12, "mean_absolute_difference_as_percent_of_the_mean_size": 33.3, "mean_absolute_difference_in_changes_between_members_as_percent_of_their_mean_size": null}, "r²SCAN+rVV10 against RPA+rSE": {"on_each_member's_sign": {"agree": 2, "disagree": 0}, "on_each_pair's_order": {"agree": 0, "disagree": 0, "too_close_to_tell": 1}, "mean_difference": 0.02, "mean_absolute_difference_as_percent_of_the_mean_size": 5.6, "mean_absolute_difference_in_changes_between_members_as_percent_of_their_mean_size": null}, "rev-vdW-DF2 against RPA+rSE": {"on_each_member's_sign": {"agree": 2, "disagree": 0}, "on_each_pair's_order": {"agree": 0, "disagree": 0, "too_close_to_tell": 1}, "mean_difference": 0.055, "mean_absolute_difference_as_percent_of_the_mean_size": 15.3, "mean_absolute_difference_in_changes_between_members_as_percent_of_their_mean_size": null}, "RPBE-D3 against RPA+rSE": {"on_each_member's_sign": {"agree": 2, "disagree": 0}, "on_each_pair's_order": {"agree": 0, "disagree": 0, "too_close_to_tell": 1}, "mean_difference": 0.085, "mean_absolute_difference_as_percent_of_the_mean_size": 23.6, "mean_absolute_difference_in_changes_between_members_as_percent_of_their_mean_size": null}, "HSE06-D3 against RPA+rSE": {"on_each_member's_sign": {"agree": 2, "disagree": 0}, "on_each_pair's_order": {"agree": 0, "disagree": 0, "too_close_to_tell": 1}, "mean_difference": 0.02, "mean_absolute_difference_as_percent_of_the_mean_size": 5.6, "mean_absolute_difference_in_changes_between_members_as_percent_of_their_mean_size": null}, "ωB97M-V against RPA+rSE": {"on_each_member's_sign": {"agree": 2, "disagree": 0}, "on_each_pair's_order": {"agree": 0, "disagree": 0, "too_close_to_tell": 1}, "mean_difference": -0.04, "mean_absolute_difference_as_percent_of_the_mean_size": 11.1, "mean_absolute_difference_in_changes_between_members_as_percent_of_their_mean_size": null}}}]}